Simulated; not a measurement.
{"material": "Pnma Ca₂GeO₄(010) on Pnma CaTiO₃(010)", "family": "junctions of semiconductors and insulators", "design": {"substrate": "CaTiO3", "film": "Ca2GeO4", "fit": 1}, "method": "One abrupt interface between two stoichiometric slabs in vacuum, at 0 K, with the film strained to the substrate. Indices are on the axes of each space group's standard setting. Each crystal was relaxed beforehand in r²SCAN+rVV10 in VASP. The learned potential PET-MAD ranked its faces and endings, and with D3 chose the arrangement, and but for magnetic metals and some other magnets set the film's thinning and inner displacements and each slab's far face, which DFT holds as they are. r²SCAN+rVV10 in our DFT code (PAW, 480 eV, dipole correction) relaxed up to 6 Å on each side of the interface, and the same atoms of each slab alone, for up to three pairs of endings. The values are those of the pair with the highest work of separation less the cost of its two cuts, which is the potential's less what the bare slabs gain in DFT. Band edges are those of the unstrained bulk crystals in HSE06, plus any spin–orbit shift from r²SCAN in VASP, lined up by the atoms' potentials in each slab's middle, and followed to the interface along any field there.", "check_against_measurements": {"summary": "The valence offsets were compared with published measurements on 103 pairs, whatever face was measured, and the conduction offsets on 40, many of them derived from measured gaps. They were 0.91 and 0.93 eV off (root mean square). Half of the valence offsets were within 0.38 eV, but 19 missed by over 1 eV, and the worst by 3.9 eV. Sorted afterwards, those with a face that is said to be made neutral by a partly filled plane, or with a warning of a field, did no better than predicting no change, and those with a gap of over 6 eV were about 1.2 eV off. The work and the dipole are unchecked. About a fifth of the library was added after this comparison: most of its magnets, ordered alloys and semimetals, every crystal of over 24 atoms, and those with Pr, Nd or a noble gas.", "properties": {"valence offset": {"bar": "missed, with a mean error in a change of 0.92 eV, against a bar of 0.35 and 1.76 for predicting no change", "least_change_taken_as_resolved": "0.95 eV"}, "conduction offset": {"bar": "missed, with a mean error in a change of 0.70 eV, against a bar of 0.35 and 1.42 for predicting no change", "least_change_taken_as_resolved": "0.95 eV"}}}, "warnings": ["Only those faces of Ca₂GeO₄ that have small cells were tried, so it may have one of lower energy.", "Nothing tests how far the two crystals would react in time, or whether this interface could be grown. Other faces, endings or oxygen contents can give very different values."], "caution": "Some of these results are doubtful; see the notes after them.", "substrate": {"formula": "CaTiO3", "space_group": "Pnma", "lattice_lengths_A": [5.444, 7.62, 5.363], "face": "(010)", "cells_in_the_ending": 1, "outer_planes_before_relaxing": "O₂, Ti₂ at 0.3 Å, O₂ at 0.6 Å, Ca₂O₂ at 2.2 Å", "on_the_relaxed_bare_face": "each element's outermost atom lies at a depth of 0.0 Å for O, 0.4 Å for Ti and 2.0 Å for Ca", "hse06_gap_eV": 3.93, "r2scan_rvv10_gap_without_spin_orbit_coupling_eV": 2.82, "spin_orbit_coupling_included": false, "bare_ionisation_energy_eV": 7.66, "bare_electron_affinity_eV": 3.73}, "film": {"formula": "Ca2GeO4", "space_group": "Pnma", "lattice_lengths_A": [11.354, 6.769, 5.237], "face": "(010)", "cells_in_the_ending": 1, "outer_planes_before_relaxing": "CaO₂, Ca₂Ge₂O₄ at 1.7 Å (the cut goes through a plane of Ca₂O₄, and leaves it partly filled, with CaO₂)", "on_the_relaxed_bare_face": "each element's outermost atom lies at a depth of 0.0 Å for O, 0.0 Å for Ca and 1.4 Å for Ge", "note": "The lattice lengths are the unstrained crystal's, and the bare levels the strained film's.", "hse06_gap_eV": 5.45, "r2scan_rvv10_gap_without_spin_orbit_coupling_eV": 4.23, "spin_orbit_coupling_included": true, "bare_ionisation_energy_eV": 6.68, "bare_electron_affinity_eV": 1.23}, "fit": "1 cell of Ca₂GeO₄(010) on 2 of CaTiO₃(010), with [001] along [001], in 58.4 Å² and 184 atoms; the film is strained by +2.4% and −4.1% in the plane and +0.8% along its normal", "values": {"valence_offset_eV": 0.35, "conduction_offset_eV": 1.88, "work_of_separation_J_per_m2": 1.63, "shortest_distance_across_A": 1.89, "interface_dipole_eV": -0.62, "alignment": "staggered (type II), with the lower conduction edge in CaTiO₃ and the higher valence edge in Ca₂GeO₄"}, "standard_errors": {}, "definitions": {"valence_offset_eV": "The film's valence edge less the substrate's.", "conduction_offset_eV": "The film's conduction edge less the substrate's.", "work_of_separation_J_per_m2": "The energy to part the interface into two relaxed slabs, with the film still strained.", "shortest_distance_across_A": "The shortest distance between an atom of the substrate and one of the film.", "interface_dipole_eV": "How far joining raises the film's levels against the substrate's, from where a common vacuum level puts them."}, "search": ["the learned potential PET-MAD, with D3's dispersion, relaxed 32 placings of 2 pairs of endings, and has a work of separation of 1.69 J/m² for this one", "CaTiO₃ ends, before relaxing and in one cell of its face, in O₂, Ti₂ at 0.3 Å, O₂ at 0.6 Å, Ca₂O₂ at 2.2 Å", "Ca₂GeO₄ ends, before relaxing and in one cell of its face, in CaO₂, Ca₂Ge₂O₄ at 1.7 Å (the cut goes through a plane of Ca₂O₄, and leaves it partly filled, with CaO₂)"], "other_endings": ["in the same DFT with CaTiO₃ ending in Ca₂O₂, O₂ at 1.6 Å, Ti₂ at 1.9 Å, O₂ at 2.2 Å, which ranks 0.68 J/m² behind: valence offset −1.57 eV, conduction offset −0.05 eV, dipole −0.15 eV and work of separation 0.95 J/m², with a bare ionisation energy of 5.26 eV for CaTiO₃ and Ca–O nearest across (its joined cell's furthest atom, of O, moved 0.97 Å)"], "bonding": "shortest distance across 1.89 Å (O–Ti, the film's atom first); contacts within 1.17 times their covalent radii and 0.7 Å of both atoms' shortest: O–Ti 3.4 per nm² at 1.89–1.91 Å, Ca–O 8.6 per nm² at 2.24–2.66 Å", "structure": {"cell_A": [[5.363, 0.0, 0.0], [0.0, 10.888, 0.0], [0.0, 0.0, 51.84]], "symbols": "Ca Ca O O O O Ti Ti O O Ca Ca O O O O Ti Ti O O Ca Ca O O O O Ti Ti O O Ca Ca O O O O Ti Ti O O Ca Ca O O O O Ti Ti O O Ca Ca O O O O Ti Ti O O Ca Ca O O O O Ti Ti O O Ca Ca O O O O Ti Ti O O Ca Ca O O O O Ti Ti O O Ca Ca O O O O Ti Ti O O Ca O O Ca Ca Ge Ge O O O O O O Ca Ca O O Ca Ca Ge Ge O O O O O O Ca Ca O O Ca Ca Ge Ge O O O O O O Ca Ca O O Ca Ca Ge Ge O O O O O O Ca Ca O O Ca Ca Ge Ge O O O O O O Ca Ca O O Ca Ca Ge Ge O O O O O O Ca", "substrate_atoms": 100, "positions_from_the_learned_potential_A": [[2.77, 0.26, 6.78], [5.28, 2.98, 6.78], [3.03, 2.59, 6.57], [5.02, 5.31, 6.57], [1.1, 1.6, 8.18], [1.59, 4.32, 8.18], [0.0, 0.05, 8.42], [2.68, 2.78, 8.42], [4.27, 3.81, 8.73], [3.78, 1.09, 8.73], [2.71, 5.23, 10.4], [5.34, 2.51, 10.4], [2.29, 2.82, 10.38], [0.4, 0.1, 10.38], [3.8, 1.14, 11.96], [4.24, 3.86, 11.96], [2.68, 2.72, 12.27], [0.0, 0.0, 12.27], [1.56, 4.3, 12.57], [1.12, 1.58, 12.57], [2.64, 0.22, 14.17], [0.04, 2.95, 14.17], [3.09, 2.62, 14.17], [4.95, 5.34, 14.17], [1.12, 1.58, 15.77], [1.56, 4.3, 15.77], [0.0, 0.0, 16.08], [2.68, 2.72, 16.08], [4.24, 3.86, 16.38], [3.8, 1.14, 16.38], [2.73, 5.22, 17.98], [5.32, 2.5, 17.98], [2.27, 2.82, 17.98], [0.41, 0.1, 17.98], [3.83, 1.17, 19.68], [4.21, 3.91, 19.52], [2.67, 2.71, 19.91], [0.05, 10.8, 19.86], [1.49, 4.3, 20.13], [1.14, 1.56, 20.24], [2.74, 0.25, 21.72], [0.04, 2.91, 21.84], [3.07, 2.94, 21.76], [4.89, 5.35, 21.82], [1.38, 1.5, 23.24], [1.39, 4.24, 23.37], [0.12, 0.19, 23.52], [2.65, 2.94, 23.75], [4.09, 4.16, 24.23], [4.02, 1.36, 23.59], [2.77, 5.7, 6.78], [5.28, 8.43, 6.78], [3.03, 8.03, 6.57], [5.02, 10.75, 6.57], [1.1, 7.04, 8.18], [1.59, 9.76, 8.18], [0.0, 5.5, 8.42], [2.68, 8.22, 8.42], [4.27, 9.26, 8.73], [3.78, 6.54, 8.73], [2.71, 10.67, 10.4], [5.34, 7.95, 10.4], [2.29, 8.27, 10.38], [0.4, 5.54, 10.38], [3.8, 6.59, 11.96], [4.24, 9.31, 11.96], [2.68, 8.17, 12.27], [0.0, 5.44, 12.27], [1.56, 9.75, 12.57], [1.12, 7.02, 12.57], [2.64, 5.67, 14.17], [0.04, 8.39, 14.17], [3.09, 8.07, 14.17], [4.95, 10.79, 14.17], [1.12, 7.02, 15.77], [1.56, 9.75, 15.77], [0.0, 5.44, 16.08], [2.68, 8.17, 16.08], [4.24, 9.31, 16.38], [3.8, 6.59, 16.38], [2.73, 10.66, 17.98], [5.32, 7.94, 17.98], [2.27, 8.27, 17.98], [0.41, 5.54, 17.98], [3.81, 6.59, 19.56], [4.26, 9.32, 19.54], [2.69, 8.13, 19.91], [5.35, 5.4, 19.8], [1.6, 9.76, 20.13], [1.12, 7.01, 20.19], [2.57, 5.57, 21.75], [0.02, 8.21, 21.81], [3.09, 8.06, 21.74], [4.99, 10.49, 21.82], [1.29, 6.89, 23.37], [1.88, 9.77, 23.37], [5.2, 5.51, 23.6], [2.57, 8.07, 23.73], [5.08, 10.18, 25.0], [4.12, 6.97, 23.85], [0.57, 6.81, 45.24], [0.3, 9.06, 44.85], [4.74, 4.79, 45.27], [3.58, 8.84, 43.48], [0.74, 3.24, 43.89], [0.63, 10.51, 43.85], [3.8, 5.24, 43.86], [4.52, 6.83, 43.56], [5.27, 1.21, 44.11], [2.34, 10.68, 43.68], [2.04, 5.4, 43.99], [4.53, 4.31, 42.54], [5.07, 10.07, 42.35], [3.63, 1.05, 42.36], [0.81, 6.16, 42.06], [2.28, 8.04, 41.8], [1.92, 2.79, 41.88], [3.57, 3.87, 40.41], [0.81, 9.41, 40.46], [1.23, 1.94, 40.49], [3.13, 7.33, 40.43], [2.34, 5.74, 40.41], [2.09, 0.39, 40.52], [4.85, 1.87, 40.46], [4.88, 7.24, 40.45], [1.99, 2.68, 39.05], [2.38, 8.12, 39.05], [0.84, 6.3, 38.75], [3.52, 0.86, 38.76], [5.06, 9.93, 38.46], [4.67, 4.48, 38.46], [3.46, 8.69, 37.05], [0.9, 3.24, 37.05], [0.47, 10.67, 37.05], [3.89, 5.22, 37.05], [4.7, 6.81, 37.05], [5.02, 1.37, 37.05], [2.22, 10.76, 37.05], [2.14, 5.31, 37.05], [4.67, 4.48, 35.64], [5.05, 9.93, 35.64], [3.52, 0.86, 35.34], [0.84, 6.3, 35.34], [2.37, 8.12, 35.04], [1.99, 2.68, 35.04], [3.59, 3.92, 33.64], [0.78, 9.36, 33.64], [1.21, 1.94, 33.63], [3.15, 7.38, 33.64], [2.34, 5.8, 33.64], [2.02, 0.35, 33.64], [4.82, 1.85, 33.64], [4.9, 7.29, 33.64], [1.99, 2.68, 32.23], [2.38, 8.12, 32.23], [0.84, 6.3, 31.93], [3.52, 0.86, 31.93], [5.06, 9.93, 31.63], [4.67, 4.48, 31.63], [3.44, 8.67, 30.2], [0.91, 3.27, 30.26], [0.47, 10.69, 30.24], [3.9, 5.24, 30.23], [4.72, 6.81, 30.21], [5.04, 1.4, 30.26], [2.21, 10.79, 30.24], [2.15, 5.32, 30.23], [4.65, 4.43, 28.84], [4.98, 9.96, 28.87], [3.56, 0.94, 28.55], [0.84, 6.18, 28.4], [2.27, 8.06, 28.26], [2.02, 2.79, 28.24], [3.6, 3.94, 26.83], [0.64, 9.25, 26.97], [1.19, 1.92, 26.96], [3.13, 7.35, 26.88], [2.38, 5.8, 26.69], [1.88, 0.3, 27.08], [4.84, 1.96, 26.87], [4.85, 7.29, 26.96], [2.16, 2.53, 25.54], [2.57, 8.51, 25.59], [2.98, 0.05, 25.18]], "relaxed_positions_A": [[2.77, 0.26, 6.78], [5.28, 2.98, 6.78], [3.03, 2.59, 6.57], [5.02, 5.31, 6.57], [1.1, 1.6, 8.18], [1.59, 4.32, 8.18], [0.0, 0.05, 8.42], [2.68, 2.78, 8.42], [4.27, 3.81, 8.73], [3.78, 1.09, 8.73], [2.71, 5.23, 10.4], [5.34, 2.51, 10.4], [2.29, 2.82, 10.38], [0.4, 0.1, 10.38], [3.8, 1.14, 11.96], [4.24, 3.86, 11.96], [2.68, 2.72, 12.27], [0.0, 0.0, 12.27], [1.56, 4.3, 12.57], [1.12, 1.58, 12.57], [2.64, 0.22, 14.17], [0.04, 2.95, 14.17], [3.09, 2.62, 14.17], [4.95, 5.34, 14.17], [1.12, 1.58, 15.77], [1.56, 4.3, 15.77], [0.0, 0.0, 16.08], [2.68, 2.72, 16.08], [4.24, 3.86, 16.38], [3.8, 1.14, 16.38], [2.73, 5.22, 17.98], [5.32, 2.5, 17.98], [2.27, 2.82, 17.98], [0.41, 0.1, 17.98], [3.83, 1.16, 19.68], [4.22, 3.9, 19.52], [2.67, 2.72, 19.93], [0.04, 10.81, 19.87], [1.5, 4.31, 20.14], [1.14, 1.57, 20.25], [2.75, 0.27, 21.72], [0.04, 2.92, 21.86], [3.07, 2.94, 21.76], [4.89, 5.34, 21.82], [1.39, 1.51, 23.25], [1.4, 4.26, 23.38], [0.13, 0.2, 23.54], [2.66, 2.95, 23.77], [4.1, 4.16, 24.25], [4.03, 1.37, 23.6], [2.77, 5.7, 6.78], [5.28, 8.43, 6.78], [3.03, 8.03, 6.57], [5.02, 10.75, 6.57], [1.1, 7.04, 8.18], [1.59, 9.76, 8.18], [0.0, 5.5, 8.42], [2.68, 8.22, 8.42], [4.27, 9.26, 8.73], [3.78, 6.54, 8.73], [2.71, 10.67, 10.4], [5.34, 7.95, 10.4], [2.29, 8.27, 10.38], [0.4, 5.54, 10.38], [3.8, 6.59, 11.96], [4.24, 9.31, 11.96], [2.68, 8.17, 12.27], [0.0, 5.44, 12.27], [1.56, 9.75, 12.57], [1.12, 7.02, 12.57], [2.64, 5.67, 14.17], [0.04, 8.39, 14.17], [3.09, 8.07, 14.17], [4.95, 10.79, 14.17], [1.12, 7.02, 15.77], [1.56, 9.75, 15.77], [0.0, 5.44, 16.08], [2.68, 8.17, 16.08], [4.24, 9.31, 16.38], [3.8, 6.59, 16.38], [2.73, 10.66, 17.98], [5.32, 7.94, 17.98], [2.27, 8.27, 17.98], [0.41, 5.54, 17.98], [3.81, 6.59, 19.56], [4.26, 9.31, 19.54], [2.68, 8.14, 19.91], [5.34, 5.41, 19.81], [1.61, 9.78, 20.13], [1.12, 7.01, 20.19], [2.57, 5.59, 21.75], [0.01, 8.21, 21.81], [3.08, 8.07, 21.75], [4.99, 10.5, 21.83], [1.28, 6.9, 23.36], [1.9, 9.79, 23.38], [5.22, 5.51, 23.61], [2.57, 8.07, 23.74], [5.09, 10.17, 25.0], [4.11, 6.97, 23.83], [0.57, 6.82, 45.26], [0.29, 9.07, 44.87], [4.73, 4.79, 45.29], [3.58, 8.84, 43.5], [0.73, 3.24, 43.91], [0.63, 10.51, 43.87], [3.79, 5.24, 43.88], [4.52, 6.83, 43.58], [5.27, 1.21, 44.13], [2.34, 10.68, 43.7], [2.04, 5.4, 44.01], [4.52, 4.31, 42.56], [5.07, 10.07, 42.37], [3.62, 1.05, 42.38], [0.81, 6.16, 42.08], [2.28, 8.04, 41.82], [1.91, 2.8, 41.9], [3.57, 3.88, 40.43], [0.8, 9.41, 40.48], [1.23, 1.94, 40.51], [3.13, 7.34, 40.45], [2.34, 5.74, 40.43], [2.09, 0.39, 40.54], [4.84, 1.87, 40.48], [4.87, 7.24, 40.47], [1.99, 2.68, 39.07], [2.37, 8.13, 39.07], [0.84, 6.31, 38.77], [3.52, 0.86, 38.77], [5.05, 9.93, 38.48], [4.67, 4.49, 38.48], [3.46, 8.69, 37.07], [0.9, 3.25, 37.07], [0.47, 10.67, 37.07], [3.89, 5.23, 37.07], [4.7, 6.81, 37.07], [5.02, 1.37, 37.07], [2.22, 10.76, 37.07], [2.14, 5.32, 37.07], [4.67, 4.49, 35.66], [5.05, 9.93, 35.66], [3.52, 0.86, 35.36], [0.84, 6.31, 35.36], [2.37, 8.12, 35.06], [1.99, 2.68, 35.06], [3.58, 3.92, 33.66], [0.78, 9.36, 33.66], [1.21, 1.94, 33.65], [3.15, 7.38, 33.66], [2.34, 5.8, 33.65], [2.02, 0.36, 33.65], [4.82, 1.85, 33.66], [4.9, 7.29, 33.66], [1.99, 2.68, 32.24], [2.37, 8.13, 32.25], [0.84, 6.31, 31.95], [3.52, 0.86, 31.95], [5.05, 9.93, 31.65], [4.67, 4.49, 31.65], [3.43, 8.68, 30.23], [0.91, 3.28, 30.29], [0.46, 10.7, 30.26], [3.9, 5.25, 30.25], [4.72, 6.82, 30.22], [5.03, 1.41, 30.27], [2.2, 10.8, 30.25], [2.15, 5.33, 30.25], [4.65, 4.43, 28.87], [4.97, 9.96, 28.89], [3.55, 0.95, 28.58], [0.83, 6.18, 28.43], [2.27, 8.06, 28.27], [2.02, 2.79, 28.25], [3.61, 3.95, 26.86], [0.64, 9.25, 26.99], [1.19, 1.92, 26.97], [3.13, 7.34, 26.9], [2.36, 5.79, 26.71], [1.88, 0.3, 27.09], [4.84, 1.95, 26.88], [4.85, 7.28, 26.97], [2.15, 2.53, 25.55], [2.57, 8.5, 25.6], [2.99, 0.06, 25.2]], "largest_force_eV_per_A": 0.013}, "notes_on_the_results": {"warnings": ["Ca₂GeO₄'s bare levels, and so the dipole, are those of its partly filled plane, and may be far from a real surface's. So may the line-up, where the crystals hardly bond.", "The joined cell has rearranged, moving an atom of O in CaTiO₃ by 1.6 Å, and another search could end elsewhere.", "The crystals have begun to react or mix, and the values include that. These atoms have lost at least half of their shortest bonds to their own crystal, and are bonded to the other: 1 O of CaTiO₃ (from Ti to Ca)."]}, "run_times": ["structure search with the learned potential PET-MAD and D3 (184 atoms): 490 s on 16 vCPUs (AMD EPYC).", "r²SCAN+rVV10 potentials and edges of a bulk crystal in our DFT code, 2 runs (20 to 28 atoms): 8 to 10 s each on 16 vCPUs (AMD EPYC).", "HSE06 band edges of a bulk crystal in our DFT code, 2 runs (20 to 28 atoms): 12 to 22 s each on 60 vCPUs (AMD EPYC).", "r²SCAN+rVV10 relaxation of a slab in our DFT code, 5 runs (84 to 184 atoms): 98 to 890 s each on 16 vCPUs (AMD EPYC).", "r²SCAN+rVV10 single point of a slab in our DFT code, 5 runs (84 to 184 atoms): 41 to 167 s each on 16 vCPUs (AMD EPYC, Intel Xeon)."]}